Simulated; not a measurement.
{"series": "Wet etching by HF with H₃O⁺, with 3 further water molecules: Si–OH, with OH or CH₃ on the centre", "what_changes": "the number of CH₃ groups on the centre", "about": "These values are gathered from the members' own records, and the series may have further members that aren't given here. A pair of members is compared in the methods that have both. The methods disagree on it if two put it in opposite orders, each by more than any stated margin, and it's otherwise too close to tell if one is within that margin. Signs are counted likewise. A percentage is null where the mean size is within the margin. Agreement between methods doesn't show that they're right.", "quantities": [{"quantity": "the free-energy barrier at 25 °C, in kJ/mol, as the largest rise from the separate reactants, their complex or an intermediate", "methods_and_checks": ["Each cluster is a free molecule, whose name gives the bond that breaks after a dash, or as atoms 1 and 2 of its SMILES, and one step's rate isn't a film's etch rate. The functionals' values are def2-TZVPD single points by PySCF 2.15.1, in SMD water unless another continuum is named, on B3LYP-D4's structures, which a learned potential proposed, and with B3LYP-D4's vibrations. Any CCSD(T) is Psi4 1.11's DLPNO, with MP2's correction to the basis limit and ωB97M-V's solvation. The separate reactants are the cluster alone, and the etchant with its waters, each at 1 mol/L but for water, which is pure. Every method's barrier is along the path whose top is the lowest found by ωB97M-V, though it may start from a minimum beside that path, and every method's highest free energy is on that same path, which needn't be the lowest by the other methods. These calculations missed their check against measurements. ωB97M-V's barriers are 13 kJ/mol (17%) off on average for molecules in water, and order 49 of 53 clearly different pairs rightly, but its differences are about as far off as the measured ones are large. Against films' etch rates it's 27 kJ/mol (30%) off for Si, Ge and their compounds, and 44 (54%) too low for metals' oxides. It orders only 24 of 35 clear pairs of films rightly, and wrongly makes nitride faster than silica in dilute HF, and Ge slower than Si in H₂O₂.", "The etchant's parts start together, and the cost of bringing them together from a dilute bath is left out."], "members": [{"member": "Si(OH)₃–OH", "note": "Associative. Its zero leaves out the coming together of HF and H₃O⁺ from a dilute bath, whose free energy is +21 kJ/mol by ωB97M-V at 1 mol/L, from three waters round each.", "ωB97M-V": 59.3, "PBE0-D3(BJ)": 61.9, "r²SCAN-D4": 53.4, "LC-ωPBE-D3(BJ)": 63.6, "CCSD(T)": 67.3, "ωB97M-V in C-PCM": 66.6}, {"member": "Si(CH₃)(OH)₂–OH", "note": "Associative. Its zero leaves out the coming together of HF and H₃O⁺ from a dilute bath, whose free energy is +21 kJ/mol by ωB97M-V at 1 mol/L, from three waters round each.", "ωB97M-V": 65.0, "PBE0-D3(BJ)": 66.8, "r²SCAN-D4": 59.3, "LC-ωPBE-D3(BJ)": 69.0, "CCSD(T)": 73.6, "ωB97M-V in C-PCM": 68.6}, {"member": "Si(CH₃)₂(OH)–OH", "note": "Direct. Its zero leaves out the coming together of HF and H₃O⁺ from a dilute bath, whose free energy is +21 kJ/mol by ωB97M-V at 1 mol/L, from three waters round each.", "ωB97M-V": 56.8, "PBE0-D3(BJ)": 60.3, "r²SCAN-D4": 56.4, "LC-ωPBE-D3(BJ)": 62.1, "CCSD(T)": 64.8, "ωB97M-V in C-PCM": 53.0}, {"member": "Si(CH₃)₃–OH", "note": "Direct. Its zero leaves out the coming together of HF and H₃O⁺ from a dilute bath, whose free energy is +21 kJ/mol by ωB97M-V at 1 mol/L, from three waters round each.", "ωB97M-V": 53.4, "PBE0-D3(BJ)": 61.5, "r²SCAN-D4": 59.2, "LC-ωPBE-D3(BJ)": 59.6, "ωB97M-V in C-PCM": 53.6}], "agreement": {"margin": 4.0, "all methods": {"on_each_member's_sign": {"agree": 4, "disagree": 0}, "on_each_pair's_order": {"agree": 0, "disagree": 1, "too_close_to_tell": 5}}, "PBE0-D3(BJ) against ωB97M-V": {"on_each_member's_sign": {"agree": 4, "disagree": 0}, "on_each_pair's_order": {"agree": 3, "disagree": 0, "too_close_to_tell": 3}, "mean_difference": 4.0, "mean_absolute_difference_as_percent_of_the_mean_size": 6.8, "mean_absolute_difference_in_changes_between_members_as_percent_of_their_mean_size": 53.1}, "r²SCAN-D4 against ωB97M-V": {"on_each_member's_sign": {"agree": 4, "disagree": 0}, "on_each_pair's_order": {"agree": 1, "disagree": 1, "too_close_to_tell": 4}, "mean_difference": -1.55, "mean_absolute_difference_as_percent_of_the_mean_size": 7.6, "mean_absolute_difference_in_changes_between_members_as_percent_of_their_mean_size": 108.3}, "LC-ωPBE-D3(BJ) against ωB97M-V": {"on_each_member's_sign": {"agree": 4, "disagree": 0}, "on_each_pair's_order": {"agree": 3, "disagree": 0, "too_close_to_tell": 3}, "mean_difference": 4.95, "mean_absolute_difference_as_percent_of_the_mean_size": 8.4, "mean_absolute_difference_in_changes_between_members_as_percent_of_their_mean_size": 20.4}, "ωB97M-V in C-PCM against ωB97M-V": {"on_each_member's_sign": {"agree": 4, "disagree": 0}, "on_each_pair's_order": {"agree": 3, "disagree": 0, "too_close_to_tell": 3}, "mean_difference": 1.82, "mean_absolute_difference_as_percent_of_the_mean_size": 6.4, "mean_absolute_difference_in_changes_between_members_as_percent_of_their_mean_size": 98.4}, "CCSD(T) against ωB97M-V": {"on_each_member's_sign": {"agree": 3, "disagree": 0}, "on_each_pair's_order": {"agree": 2, "disagree": 0, "too_close_to_tell": 1}, "mean_difference": 8.2, "mean_absolute_difference_as_percent_of_the_mean_size": 13.6, "mean_absolute_difference_in_changes_between_members_as_percent_of_their_mean_size": 7.3}}}, {"quantity": "the path's highest free energy above the separate reactants at 25 °C, in kJ/mol", "methods_and_checks": ["Each cluster is a free molecule, whose name gives the bond that breaks after a dash, or as atoms 1 and 2 of its SMILES, and one step's rate isn't a film's etch rate. The functionals' values are def2-TZVPD single points by PySCF 2.15.1, in SMD water unless another continuum is named, on B3LYP-D4's structures, which a learned potential proposed, and with B3LYP-D4's vibrations. Any CCSD(T) is Psi4 1.11's DLPNO, with MP2's correction to the basis limit and ωB97M-V's solvation. The separate reactants are the cluster alone, and the etchant with its waters, each at 1 mol/L but for water, which is pure. Every method's barrier is along the path whose top is the lowest found by ωB97M-V, though it may start from a minimum beside that path, and every method's highest free energy is on that same path, which needn't be the lowest by the other methods. These calculations missed their check against measurements. ωB97M-V's barriers are 13 kJ/mol (17%) off on average for molecules in water, and order 49 of 53 clearly different pairs rightly, but its differences are about as far off as the measured ones are large. Against films' etch rates it's 27 kJ/mol (30%) off for Si, Ge and their compounds, and 44 (54%) too low for metals' oxides. It orders only 24 of 35 clear pairs of films rightly, and wrongly makes nitride faster than silica in dilute HF, and Ge slower than Si in H₂O₂.", "The etchant's parts start together, and the cost of bringing them together from a dilute bath is left out."], "members": [{"member": "Si(OH)₃–OH", "ωB97M-V": 59.3, "PBE0-D3(BJ)": 61.9, "r²SCAN-D4": 53.4, "LC-ωPBE-D3(BJ)": 63.6, "CCSD(T)": 67.3, "ωB97M-V in C-PCM": 66.6}, {"member": "Si(CH₃)(OH)₂–OH", "ωB97M-V": 65.0, "PBE0-D3(BJ)": 66.8, "r²SCAN-D4": 59.3, "LC-ωPBE-D3(BJ)": 69.0, "CCSD(T)": 73.6, "ωB97M-V in C-PCM": 68.6}, {"member": "Si(CH₃)₂(OH)–OH", "ωB97M-V": 56.8, "PBE0-D3(BJ)": 60.3, "r²SCAN-D4": 56.4, "LC-ωPBE-D3(BJ)": 62.1, "CCSD(T)": 64.8, "ωB97M-V in C-PCM": 53.0}, {"member": "Si(CH₃)₃–OH", "ωB97M-V": 53.4, "PBE0-D3(BJ)": 61.5, "r²SCAN-D4": 59.2, "LC-ωPBE-D3(BJ)": 59.6, "ωB97M-V in C-PCM": 53.6}], "agreement": {"margin": 4.0, "all methods": {"on_each_member's_sign": {"agree": 4, "disagree": 0}, "on_each_pair's_order": {"agree": 0, "disagree": 1, "too_close_to_tell": 5}}, "PBE0-D3(BJ) against ωB97M-V": {"on_each_member's_sign": {"agree": 4, "disagree": 0}, "on_each_pair's_order": {"agree": 3, "disagree": 0, "too_close_to_tell": 3}, "mean_difference": 4.0, "mean_absolute_difference_as_percent_of_the_mean_size": 6.8, "mean_absolute_difference_in_changes_between_members_as_percent_of_their_mean_size": 53.1}, "r²SCAN-D4 against ωB97M-V": {"on_each_member's_sign": {"agree": 4, "disagree": 0}, "on_each_pair's_order": {"agree": 1, "disagree": 1, "too_close_to_tell": 4}, "mean_difference": -1.55, "mean_absolute_difference_as_percent_of_the_mean_size": 7.6, "mean_absolute_difference_in_changes_between_members_as_percent_of_their_mean_size": 108.3}, "LC-ωPBE-D3(BJ) against ωB97M-V": {"on_each_member's_sign": {"agree": 4, "disagree": 0}, "on_each_pair's_order": {"agree": 3, "disagree": 0, "too_close_to_tell": 3}, "mean_difference": 4.95, "mean_absolute_difference_as_percent_of_the_mean_size": 8.4, "mean_absolute_difference_in_changes_between_members_as_percent_of_their_mean_size": 20.4}, "ωB97M-V in C-PCM against ωB97M-V": {"on_each_member's_sign": {"agree": 4, "disagree": 0}, "on_each_pair's_order": {"agree": 3, "disagree": 0, "too_close_to_tell": 3}, "mean_difference": 1.82, "mean_absolute_difference_as_percent_of_the_mean_size": 6.4, "mean_absolute_difference_in_changes_between_members_as_percent_of_their_mean_size": 98.4}, "CCSD(T) against ωB97M-V": {"on_each_member's_sign": {"agree": 3, "disagree": 0}, "on_each_pair's_order": {"agree": 2, "disagree": 0, "too_close_to_tell": 1}, "mean_difference": 8.2, "mean_absolute_difference_as_percent_of_the_mean_size": 13.6, "mean_absolute_difference_in_changes_between_members_as_percent_of_their_mean_size": 7.3}}}]}